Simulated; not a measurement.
{"formula": "AgBiP2O7", "space_group": "P2_1/c", "property": "band gap", "method": {"name": "HSE06, without phonons or spin–orbit coupling, but for the values that name the coupling", "program": "dft", "known_error": "In our tests on 56 compounds of Tl, Pb or Bi, HSE06 without spin–orbit coupling missed the measured gap by 0.5 eV on average, and was usually too wide."}, "notes": ["The change that spin–orbit coupling makes to the gap is from HSE06 made self-consistent with it.", "HSE06's band edges weren't searched for again with the coupling, so its gap with that may really be narrower.", "In our tests on 16 gaps under 4 eV, HSE06 with the coupling was 0.2 eV narrower than measured on average, and it can be 1 eV narrower in an ionic crystal."], "caution": "The crystal's structure or ground state is in some doubt; see the notes after the results.", "values": {"band_gap_eV": 4.78, "gap_type": "direct", "valence_top_at": "Γ", "conduction_bottom_at": "Γ", "least_direct_gap_eV": 4.78, "band_gap_with_spin_orbit_eV": 4.05, "least_direct_gap_with_spin_orbit_eV": 4.05}, "structure": {"cell": {"a": 5.294, "b": 8.83, "c": 13.609, "beta": 111.89}, "sites": [["Ag", "4e", 0.1137, 0.1035, 0.4272], ["Bi", "4e", 0.4232, 0.2247, 0.7349], ["P", "4e", 0.0943, 0.5122, 0.3226], ["P", "4e", 0.2711, 0.7435, 0.9664], ["O", "4e", 0.0061, 0.6633, 0.8985], ["O", "4e", 0.1297, 0.1575, 0.8296], ["O", "4e", 0.2099, 0.055, 0.2244], ["O", "4e", 0.2141, 0.578, 0.4409], ["O", "4e", 0.2562, 0.5803, 0.2611], ["O", "4e", 0.3269, 0.7241, 0.0831], ["O", "4e", 0.4921, 0.1983, 0.565]], "relaxed_in": "r²SCAN", "starting_structure": "a guess, made by putting other elements into another crystal's structure, and relaxing or resizing it with learned potentials"}, "ground_state": {"method": "r²SCAN", "program": "dft", "energy_above_hull_meV_per_atom": 0, "band_gap_eV": 3.59, "band_gap_with_spin_orbit_eV": 2.88, "magnetic_order": "none"}, "notes_on_the_results": {"notes": ["The remaining notes are on the crystal's structure and ground state.", "The ground state's band edges weren't searched for again with spin–orbit coupling, so its gap with that may be too wide."]}, "run_times": {"this_property": ["HSE06 single point with band energies (44 atoms, 18 k-points, bands at 6 k-points): 29 s on 32 vCPUs (AMD EPYC).", "HSE06 single point (44 atoms, 6 k-points): 19 s on 16 vCPUs (AMD EPYC).", "HSE06+SOC single point (44 atoms, 6 k-points): 74 s on 32 vCPUs (AMD EPYC).", "Together these used 60 vCPU-minutes."]}}